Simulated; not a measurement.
{"series": "Adsorption of AcOH on H-ended Ge", "what_changes": "the face", "about": "These values are gathered from the members' own records, and the series may have further members that aren't given here. A pair of members is compared in the methods that have both. The methods disagree on it if two put it in opposite orders, each by more than any stated margin, and it's otherwise too close to tell if one is within that margin. Signs are counted likewise. A percentage is null where the mean size is within the margin. Agreement between methods doesn't show that they're right.", "quantities": [{"quantity": "adsorption energy, in eV", "methods_and_checks": ["Plane-wave PAW DFT, with one adsorbate in a periodic slab's cell. A learned potential proposed the poses, r²SCAN+rVV10 relaxed the best, and the other functionals took its lowest structure, which they relaxed again on metals and left as it was elsewhere, so another form may be lower in them. Each value is for the lowest structure found in which the adsorbate stays whole, counted from the clean slab and the free adsorbate, and is negative for binding. A member that reacted in every start, or in effect in its lowest structure, is missing. Reactions weren't searched for and no barrier was calculated, so a member with no remark on a lower product may be only metastable too. Members can also differ in their cell, as each one's coverage shows, and unlike surfaces in their slab's thickness and in how fully they're ended."], "members": [{"member": "Ge(100)-(2×1), with one H on each dimer atom", "note": "0.8 per nm²; no bond to the surface; its class is unchecked against measurements", "r²SCAN+rVV10": -0.38, "rev-vdW-DF2": -0.32, "RPBE-D3": -0.29, "HSE06-D3": -0.39, "ωB97M-V": -0.44}, {"member": "Ge(110), with one H on each top Ge atom", "note": "0.7 per nm²; no bond to the surface; its class is unchecked against measurements", "r²SCAN+rVV10": -0.27, "rev-vdW-DF2": -0.23, "RPBE-D3": -0.24, "HSE06-D3": -0.27, "ωB97M-V": -0.29}, {"member": "Ge(111), with one H on each top Ge atom", "note": "0.8 per nm²; no bond to the surface; its class is unchecked against measurements", "r²SCAN+rVV10": -0.24, "rev-vdW-DF2": -0.21, "RPBE-D3": -0.2, "HSE06-D3": -0.27, "ωB97M-V": -0.25}], "agreement": {"margin": 0.05, "all methods": {"on_each_member's_sign": {"agree": 3, "disagree": 0}, "on_each_pair's_order": {"agree": 1, "disagree": 0, "too_close_to_tell": 2}}, "rev-vdW-DF2 against r²SCAN+rVV10": {"on_each_member's_sign": {"agree": 3, "disagree": 0}, "on_each_pair's_order": {"agree": 2, "disagree": 0, "too_close_to_tell": 1}, "mean_difference": 0.0433, "mean_absolute_difference_as_percent_of_the_mean_size": 14.6, "mean_absolute_difference_in_changes_between_members_as_percent_of_their_mean_size": 21.4}, "RPBE-D3 against r²SCAN+rVV10": {"on_each_member's_sign": {"agree": 3, "disagree": 0}, "on_each_pair's_order": {"agree": 1, "disagree": 0, "too_close_to_tell": 2}, "mean_difference": 0.0533, "mean_absolute_difference_as_percent_of_the_mean_size": 18.0, "mean_absolute_difference_in_changes_between_members_as_percent_of_their_mean_size": 42.9}, "HSE06-D3 against r²SCAN+rVV10": {"on_each_member's_sign": {"agree": 3, "disagree": 0}, "on_each_pair's_order": {"agree": 2, "disagree": 0, "too_close_to_tell": 1}, "mean_difference": -0.0133, "mean_absolute_difference_as_percent_of_the_mean_size": 4.5, "mean_absolute_difference_in_changes_between_members_as_percent_of_their_mean_size": 21.4}, "ωB97M-V against r²SCAN+rVV10": {"on_each_member's_sign": {"agree": 3, "disagree": 0}, "on_each_pair's_order": {"agree": 2, "disagree": 0, "too_close_to_tell": 1}, "mean_difference": -0.03, "mean_absolute_difference_as_percent_of_the_mean_size": 10.1, "mean_absolute_difference_in_changes_between_members_as_percent_of_their_mean_size": 35.7}}}]}